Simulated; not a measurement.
{"material": "P-6m2 TaN(10-10) on Fm-3m Cs₂TeCl₆(100)", "family": "metals on semiconductors and insulators", "design": {"substrate": "Cs2TeCl6", "film": "TaN P-6m2", "fit": 1}, "method": "One abrupt interface between two stoichiometric slabs in vacuum, at 0 K, with the film strained to the substrate. Indices are on the axes of each space group's standard setting. Each crystal was relaxed beforehand in r²SCAN+rVV10 in VASP. The learned potential PET-MAD ranked its faces and endings, and with D3 chose the arrangement, and but for magnetic metals and some other magnets set the film's thinning and inner displacements and each slab's far face, which DFT holds as they are. r²SCAN+rVV10 in our DFT code (PAW, 480 eV, dipole correction) relaxed up to 6 Å on each side of the interface, and the same atoms of each slab alone, for up to three pairs of endings. The values are those of the pair with the highest work of separation less the cost of its two cuts, which is the potential's less what the bare slabs gain in DFT. Band edges are those of the unstrained bulk crystals in HSE06, plus any spin–orbit shift from r²SCAN in VASP, lined up by the atoms' potentials in each slab's middle, and followed to the interface along any field there.", "check_against_measurements": {"summary": "The barriers were compared with published measurements on 249 pairs, whatever face was measured and with a pair's two barriers related by its measured gap, and were 0.45 eV off for electrons and 0.53 for holes (root mean square), with the largest misses on wide gaps. Their differences between two substrates under one metal beat predicting none, though for electrons only narrowly without the gaps of over 5 eV, but those between two metals on one substrate didn't: they were 0.44 eV off against 0.38, though 70% of those measured at 0.2 eV or more had the right sign. The works were compared with those of 62 pairs, mostly from liquid drops on ceramics or glass and then raised by 28% (the median by which the solid metals' calculated surface energies exceed their liquids' measured surface tensions), and were 0.76 J/m² too high on average, most of all on nitrides, SiC and diamond, and their differences were worse than predicting none (1.04 against 0.54 J/m²). The dipole is unchecked. Where two metals' barriers were calculated to differ by 0.65 eV or more, the measured difference was typically a third of that, so a ranking of metals is the calculation's, and may not hold in real contacts. The 25 electron barriers that were calculated at 0.6 eV or less, with 1.5 eV or more for holes, were 0.5 eV too low on average. About a fifth of the library was added after this comparison: most of its magnets, ordered alloys and semimetals, every crystal of over 24 atoms, and those with Pr, Nd or a noble gas. Eleven electron barriers with those metals, seven of them Cr's, were then 0.77 eV off, or 0.43 without Cr on BN, which was 2.2 eV too low. Three more were stopped unfinished.", "properties": {"electron barrier": {"bar": "missed, with an error in a change of substrate of 0.63 eV, against a bar of 0.40 and 1.31 for predicting no change", "least_change_taken_as_resolved": "0.65 eV"}, "hole barrier": {"bar": "missed, with an error in a change of substrate of 0.80 eV, against a bar of 0.40 and 1.71 for predicting no change", "least_change_taken_as_resolved": "0.8 eV"}}, "failed": {"a barrier's change between two metals on one substrate": "an error of 0.44 eV, against a bar of 0.40 and 0.38 for predicting no change", "work of separation": "an error in a change of 1.04 J/m², against a bar of 0.45 and 0.54 for predicting no change"}}, "known_limit": "Against measurements of liquid metals on crystals with a gap, this method's works of separation did worse than predicting no change. They are those of ideal, clean faces, and can be many times the measured ones, above all on diamond, SiC and nitrides. Our DFT code often warns that a k-mesh, which is shifted off Γ, lacks the crystal's symmetry. For 107 bulk crystals with that warning, the HSE06 gaps were within 0.1 eV of VASP's. Its effect on the slabs is untested.", "warnings": ["Nothing tests how far the two crystals would react in time, or whether this interface could be grown. Other faces, endings or oxygen contents can give very different values."], "caution": "Some of these results are doubtful; see the notes after them.", "substrate": {"formula": "Cs2TeCl6", "space_group": "Fm-3m", "lattice_lengths_A": [10.383, 10.383, 10.383], "face": "(100)", "cells_in_the_ending": 1, "outer_planes_before_relaxing": "CsCl, TeCl₄ at 2.6 Å (the cut goes through a plane of Cs₂Cl₂, and leaves it partly filled, with CsCl)", "on_the_relaxed_bare_face": "each element's outermost atom lies at a depth of 0.0 Å for Cl, 0.4 Å for Cs and 2.6 Å for Te", "hse06_gap_eV": 3.19, "r2scan_rvv10_gap_without_spin_orbit_coupling_eV": 2.78, "spin_orbit_coupling_included": true, "bare_ionisation_energy_eV": 5.63, "bare_electron_affinity_eV": 2.44}, "film": {"formula": "TaN", "space_group": "P-6m2", "lattice_lengths_A": [2.931, 2.931, 2.881], "face": "(10-10)", "cells_in_the_ending": 1, "outer_planes_before_relaxing": "N, Ta at 0.8 Å, N at 2.5 Å", "on_the_relaxed_bare_face": "each element's outermost atom lies at a depth of 0.0 Å for N and 0.6 Å for Ta", "note": "The lattice lengths are the unstrained crystal's, and the bare levels the strained film's.", "bare_work_function_eV": 5.49}, "fit": "13 cells of TaN(10-10) on 2 of Cs₂TeCl₆(100), with [1-21-2] along [001], in 107.8 Å² and 202 atoms; the film is strained by +0.0% and −1.7% in the plane and +0.5% along its normal", "values": {"electron_barrier_eV": 2.64, "hole_barrier_eV": 0.55, "work_of_separation_J_per_m2": 0.19, "shortest_distance_across_A": 3.13, "interface_dipole_eV": 0.41}, "standard_errors": {}, "definitions": {"electron_barrier_eV": "The substrate's conduction edge less the Fermi level.", "hole_barrier_eV": "The Fermi level less the substrate's valence edge.", "work_of_separation_J_per_m2": "The energy to part the interface into two relaxed slabs, with the film still strained.", "shortest_distance_across_A": "The shortest distance between an atom of the substrate and one of the film.", "interface_dipole_eV": "How far joining raises the film's levels against the substrate's, from where a common vacuum level puts them."}, "search": ["the learned potential PET-MAD, with D3's dispersion, relaxed 32 placings, and has a work of separation of 0.17 J/m² for this one", "Cs₂TeCl₆ ends, before relaxing and in one cell of its face, in CsCl, TeCl₄ at 2.6 Å (the cut goes through a plane of Cs₂Cl₂, and leaves it partly filled, with CsCl)", "TaN ends, before relaxing and in one cell of its face, in N, Ta at 0.8 Å, N at 2.5 Å"], "other_endings": [], "bonding": "shortest distance across 3.13 Å (N–Cl, the film's atom first); contacts within 1.17 times their covalent radii and 0.7 Å of both atoms' shortest: N–Cs 3.7 per nm² at 3.49–3.54 Å, Ta–Cs 3.7 per nm² at 4.08–4.12 Å", "structure": {"cell_A": [[7.342, 7.342, 0.0], [-7.342, 7.342, 0.0], [0.0, 0.0, 48.0]], "symbols": "Cs Cl Te Cl Cl Cl Cl Cl Cs Cs Cl Te Cl Cl Cl Cl Cl Cs Cs Cl Te Cl Cl Cl Cl Cl Cs Cs Cl Te Cl Cl Cl Cl Cl Cs Cs Cl Te Cl Cl Cl Cl Cl Cs Cs Cl Te Cl Cl Cl Cl Cl Cs Cs Cl Te Cl Cl Cl Cl Cl Cs Cs Cl Te Cl Cl Cl Cl Cl Cs Ta N Ta N Ta N Ta N Ta N Ta N Ta N Ta N Ta N Ta N Ta N Ta N Ta N Ta N Ta N Ta N Ta N Ta N Ta N Ta N Ta N Ta N Ta N Ta N Ta N Ta N Ta N Ta N Ta N Ta N Ta N Ta N Ta N Ta N Ta N Ta N Ta N Ta N Ta N Ta N Ta N Ta N Ta N Ta N Ta N Ta N Ta N Ta N Ta N Ta N Ta N Ta N Ta N Ta N Ta N Ta N Ta N Ta N Ta N Ta N Ta N Ta N Ta N Ta N Ta N", "substrate_atoms": 72, "positions_from_the_learned_potential_A": [[-3.67, 7.34, 7.08], [3.66, 3.67, 6.73], [-3.67, 11.01, 9.32], [1.88, 5.48, 9.38], [-1.88, 9.19, 9.38], [-5.47, 9.2, 9.38], [5.47, 5.49, 9.38], [-3.67, 11.01, 11.87], [0.0, 3.67, 11.94], [-3.67, 7.34, 12.01], [-0.0, 14.68, 12.02], [0.0, 0.0, 14.58], [-1.8, 9.14, 14.58], [1.8, 5.54, 14.58], [5.54, 5.54, 14.58], [1.8, 1.8, 14.58], [0.0, 14.68, 17.13], [-3.67, 7.34, 17.18], [0.0, 3.67, 17.18], [3.67, 3.67, 17.22], [3.67, 3.67, 19.77], [1.87, 5.47, 19.77], [-1.87, 9.21, 19.77], [1.87, 1.87, 19.77], [-1.87, 12.82, 19.77], [-3.68, 11.0, 22.32], [-0.01, 3.67, 22.39], [-3.68, 7.34, 22.49], [-0.01, 0.02, 22.5], [7.26, 7.33, 25.04], [-1.79, 9.16, 24.98], [1.8, 5.53, 24.94], [5.5, 5.51, 24.87], [1.75, 1.79, 25.05], [7.01, 7.24, 27.59], [-0.03, 3.69, 27.27], [3.67, 7.34, 7.08], [3.66, 11.01, 6.73], [-3.67, 3.67, 9.32], [-5.47, 5.48, 9.38], [5.47, 9.19, 9.38], [1.87, 9.2, 9.38], [-1.87, 5.49, 9.38], [-3.67, 3.67, 11.87], [0.0, 11.01, 11.94], [3.67, 7.34, 12.01], [-0.0, 7.34, 12.02], [-0.0, 7.34, 14.58], [5.54, 9.14, 14.58], [1.8, 12.88, 14.58], [-1.8, 5.54, 14.58], [1.8, 9.14, 14.58], [-0.0, 7.34, 17.13], [3.67, 7.34, 17.18], [0.0, 11.01, 17.18], [3.67, 11.01, 17.22], [3.67, 11.01, 19.77], [1.87, 12.82, 19.77], [5.47, 9.21, 19.77], [1.87, 9.21, 19.77], [-1.87, 5.47, 19.77], [-3.67, 3.68, 22.32], [-0.01, 11.02, 22.35], [3.66, 7.34, 22.4], [-0.03, 7.34, 22.48], [0.04, 7.37, 25.03], [5.49, 9.16, 24.94], [1.75, 12.88, 24.99], [-1.8, 5.57, 25.03], [1.8, 9.18, 24.87], [0.24, 7.46, 27.56], [-0.02, 11.03, 27.25], [-4.87, 9.12, 41.27], [-3.18, 10.25, 40.41], [2.75, 3.19, 38.73], [-2.89, 11.66, 37.87], [-4.87, 9.12, 36.18], [-3.17, 10.25, 35.33], [2.76, 3.19, 33.62], [-2.89, 11.66, 32.8], [3.04, 4.6, 31.01], [-3.17, 10.24, 30.4], [-1.48, 11.38, 41.27], [0.21, 12.51, 40.41], [-1.2, 12.79, 38.73], [0.49, 13.92, 37.87], [-1.48, 11.38, 36.18], [0.21, 12.51, 35.33], [-1.2, 12.79, 33.62], [0.49, 13.92, 32.79], [6.43, 6.86, 30.97], [0.22, 12.49, 30.39], [-2.05, 8.55, 41.27], [-0.35, 9.68, 40.41], [-1.76, 9.96, 38.73], [-0.07, 11.09, 37.87], [-2.04, 8.55, 36.18], [-0.35, 9.69, 35.33], [-1.76, 9.97, 33.63], [-0.07, 11.1, 32.8], [-1.48, 11.38, 31.04], [-0.35, 9.69, 30.39], [-5.43, 6.3, 41.27], [-3.74, 7.42, 40.41], [-5.15, 7.71, 38.73], [-3.46, 8.83, 37.87], [-5.43, 6.29, 36.18], [-3.74, 7.43, 35.33], [-5.15, 7.71, 33.63], [-3.46, 8.84, 32.8], [-4.86, 9.12, 31.02], [-3.74, 7.42, 30.41], [1.34, 10.81, 41.27], [-4.31, 4.6, 40.41], [1.62, 12.22, 38.73], [-4.02, 6.01, 37.87], [1.34, 10.81, 36.18], [-4.3, 4.6, 35.33], [1.63, 12.22, 33.63], [-4.02, 6.01, 32.79], [-5.43, 6.29, 31.02], [-4.3, 4.6, 30.4], [0.78, 7.99, 41.27], [2.47, 9.12, 40.41], [1.06, 9.4, 38.73], [2.75, 10.53, 37.87], [0.78, 7.99, 36.18], [2.47, 9.12, 35.33], [1.06, 9.4, 33.62], [2.76, 10.53, 32.8], [1.35, 10.81, 31.04], [2.48, 9.12, 30.4], [0.21, 5.17, 41.27], [1.91, 6.3, 40.41], [0.49, 6.58, 38.73], [2.19, 7.7, 37.87], [0.21, 5.16, 36.18], [1.91, 6.3, 35.33], [0.5, 6.58, 33.62], [2.18, 7.71, 32.79], [0.78, 7.98, 30.98], [1.91, 6.28, 30.41], [-2.61, 5.73, 41.27], [-0.92, 6.86, 40.41], [-2.33, 7.14, 38.73], [-0.64, 8.27, 37.87], [-2.61, 5.73, 36.18], [-0.92, 6.86, 35.33], [-2.33, 7.14, 33.63], [-0.63, 8.27, 32.79], [-2.04, 8.55, 31.02], [-0.92, 6.85, 30.42], [4.17, 10.25, 41.27], [-1.48, 4.04, 40.41], [-2.89, 4.32, 38.73], [-1.2, 5.45, 37.87], [4.17, 10.25, 36.18], [-1.48, 4.04, 35.33], [-2.89, 4.32, 33.62], [-1.2, 5.45, 32.8], [-2.61, 5.73, 31.02], [-1.47, 4.03, 30.39], [3.6, 7.42, 41.27], [5.3, 8.55, 40.41], [3.88, 8.84, 38.73], [-1.76, 2.62, 37.87], [3.6, 7.42, 36.18], [5.3, 8.56, 35.33], [3.89, 8.83, 33.62], [-1.76, 2.63, 32.8], [4.17, 10.25, 31.01], [5.3, 8.56, 30.4], [3.04, 4.6, 41.27], [4.73, 5.73, 40.41], [3.32, 6.01, 38.73], [5.01, 7.14, 37.87], [3.04, 4.6, 36.18], [4.73, 5.73, 35.33], [3.32, 6.01, 33.62], [5.02, 7.14, 32.79], [3.61, 7.42, 31.02], [4.73, 5.72, 30.4], [-0.35, 2.34, 41.27], [1.34, 3.47, 40.41], [-0.07, 3.75, 38.73], [1.62, 4.88, 37.87], [-0.35, 2.34, 36.18], [1.34, 3.47, 35.33], [-0.07, 3.75, 33.63], [1.62, 4.88, 32.8], [0.22, 5.17, 31.04], [1.34, 3.47, 30.39], [6.43, 6.86, 41.27], [-6.56, 7.99, 40.41], [-0.63, 0.93, 38.73], [1.06, 2.06, 37.87], [6.43, 6.86, 36.18], [-6.56, 7.99, 35.33], [-0.63, 0.93, 33.62], [1.06, 2.06, 32.8], [-0.35, 2.34, 31.05], [-6.55, 8.0, 30.42]], "relaxed_positions_A": [[-3.67, 7.34, 7.08], [3.66, 3.67, 6.73], [-3.67, 11.01, 9.32], [1.88, 5.48, 9.38], [-1.88, 9.19, 9.38], [-5.47, 9.2, 9.38], [5.47, 5.49, 9.38], [-3.67, 11.01, 11.87], [0.0, 3.67, 11.94], [-3.67, 7.34, 12.01], [-0.0, 14.68, 12.02], [0.0, 0.0, 14.58], [-1.8, 9.14, 14.58], [1.8, 5.54, 14.58], [5.54, 5.54, 14.58], [1.8, 1.8, 14.58], [0.0, 14.68, 17.13], [-3.67, 7.34, 17.18], [0.0, 3.67, 17.18], [3.67, 3.67, 17.22], [3.67, 3.67, 19.77], [1.87, 5.47, 19.77], [-1.87, 9.21, 19.77], [1.87, 1.87, 19.77], [-1.87, 12.82, 19.77], [-3.68, 11.0, 22.32], [-0.01, 3.68, 22.36], [-3.68, 7.35, 22.44], [-0.01, 0.01, 22.47], [7.27, 7.32, 24.99], [-1.79, 9.16, 24.94], [1.81, 5.54, 24.92], [5.5, 5.51, 24.85], [1.75, 1.79, 25.01], [7.07, 7.25, 27.6], [-0.03, 3.68, 27.2], [3.67, 7.34, 7.08], [3.66, 11.01, 6.73], [-3.67, 3.67, 9.32], [-5.47, 5.48, 9.38], [5.47, 9.19, 9.38], [1.87, 9.2, 9.38], [-1.87, 5.49, 9.38], [-3.67, 3.67, 11.87], [0.0, 11.01, 11.94], [3.67, 7.34, 12.01], [-0.0, 7.34, 12.02], [0.0, 7.34, 14.58], [5.54, 9.14, 14.58], [1.8, 12.88, 14.58], [-1.8, 5.54, 14.58], [1.8, 9.14, 14.58], [0.0, 7.34, 17.13], [3.67, 7.34, 17.18], [0.0, 11.01, 17.18], [3.67, 11.01, 17.22], [3.67, 11.01, 19.77], [1.87, 12.82, 19.77], [5.47, 9.21, 19.77], [1.87, 9.21, 19.77], [-1.87, 5.47, 19.77], [-3.67, 3.68, 22.32], [-0.0, 11.02, 22.33], [3.66, 7.34, 22.37], [-0.01, 7.34, 22.46], [0.04, 7.37, 24.99], [5.5, 9.15, 24.91], [1.76, 12.88, 24.95], [-1.79, 5.57, 24.99], [1.81, 9.18, 24.86], [0.2, 7.45, 27.59], [-0.02, 11.02, 27.2], [-4.87, 9.12, 41.27], [-3.17, 10.24, 40.41], [2.76, 3.18, 38.73], [-2.89, 11.65, 37.87], [-4.87, 9.11, 36.19], [-3.17, 10.25, 35.33], [2.76, 3.19, 33.63], [-2.89, 11.66, 32.78], [3.04, 4.6, 31.02], [-3.17, 10.25, 30.41], [-1.48, 11.37, 41.27], [0.22, 12.5, 40.41], [-1.2, 12.78, 38.73], [0.5, 13.91, 37.87], [-1.48, 11.37, 36.19], [0.22, 12.51, 35.33], [-1.19, 12.79, 33.62], [0.5, 13.91, 32.78], [6.43, 6.86, 30.99], [0.22, 12.49, 30.41], [-2.04, 8.55, 41.27], [-0.35, 9.68, 40.41], [-1.76, 9.96, 38.73], [-0.07, 11.09, 37.87], [-2.04, 8.55, 36.19], [-0.35, 9.68, 35.33], [-1.76, 9.96, 33.63], [-0.06, 11.09, 32.79], [-1.48, 11.38, 31.04], [-0.35, 9.69, 30.4], [-5.43, 6.29, 41.27], [-3.74, 7.42, 40.41], [-5.15, 7.7, 38.73], [-3.46, 8.83, 37.87], [-5.43, 6.29, 36.19], [-3.74, 7.42, 35.33], [-5.15, 7.7, 33.63], [-3.45, 8.83, 32.78], [-4.86, 9.12, 31.02], [-3.74, 7.42, 30.42], [1.35, 10.81, 41.27], [-4.3, 4.6, 40.41], [1.63, 12.22, 38.73], [-4.02, 6.01, 37.87], [1.35, 10.81, 36.19], [-4.3, 4.6, 35.33], [1.63, 12.22, 33.63], [-4.02, 6.01, 32.78], [-5.43, 6.29, 31.02], [-4.3, 4.59, 30.41], [0.78, 7.99, 41.27], [2.48, 9.11, 40.41], [1.06, 9.4, 38.73], [2.76, 10.52, 37.87], [0.78, 7.98, 36.19], [2.48, 9.12, 35.33], [1.06, 9.4, 33.62], [2.76, 10.53, 32.78], [1.35, 10.81, 31.04], [2.48, 9.12, 30.41], [0.22, 5.16, 41.27], [1.91, 6.29, 40.41], [0.5, 6.57, 38.73], [2.19, 7.7, 37.87], [0.22, 5.16, 36.19], [1.91, 6.29, 35.33], [0.5, 6.58, 33.63], [2.19, 7.7, 32.78], [0.78, 7.99, 30.99], [1.91, 6.28, 30.42], [-2.61, 5.73, 41.27], [-0.91, 6.86, 40.41], [-2.33, 7.14, 38.73], [-0.63, 8.27, 37.87], [-2.61, 5.73, 36.19], [-0.91, 6.86, 35.33], [-2.32, 7.14, 33.63], [-0.63, 8.27, 32.78], [-2.04, 8.55, 31.02], [-0.92, 6.85, 30.45], [4.17, 10.24, 41.27], [-1.48, 4.03, 40.41], [-2.89, 4.31, 38.73], [-1.2, 5.44, 37.87], [4.17, 10.24, 36.19], [-1.48, 4.03, 35.33], [-2.89, 4.32, 33.63], [-1.2, 5.44, 32.79], [-2.61, 5.73, 31.02], [-1.47, 4.03, 30.4], [3.61, 7.42, 41.27], [5.3, 8.55, 40.41], [3.89, 8.83, 38.73], [-1.76, 2.62, 37.87], [3.61, 7.42, 36.19], [5.3, 8.55, 35.33], [3.89, 8.83, 33.62], [-1.76, 2.62, 32.78], [4.17, 10.24, 31.02], [5.3, 8.56, 30.42], [3.04, 4.6, 41.27], [4.73, 5.73, 40.41], [3.32, 6.01, 38.73], [5.02, 7.14, 37.87], [3.04, 4.6, 36.19], [4.74, 5.73, 35.33], [3.32, 6.01, 33.62], [5.02, 7.14, 32.78], [3.61, 7.42, 31.02], [4.73, 5.72, 30.41], [-0.35, 2.34, 41.27], [1.35, 3.47, 40.41], [-0.07, 3.75, 38.73], [1.63, 4.88, 37.87], [-0.35, 2.34, 36.19], [1.35, 3.47, 35.33], [-0.06, 3.75, 33.63], [1.63, 4.88, 32.78], [0.22, 5.17, 31.04], [1.34, 3.47, 30.4], [6.43, 6.86, 41.27], [-6.56, 7.99, 40.41], [-0.63, 0.92, 38.73], [1.06, 2.05, 37.87], [6.43, 6.85, 36.19], [-6.56, 7.99, 35.33], [-0.63, 0.92, 33.62], [1.07, 2.06, 32.79], [-0.35, 2.33, 31.04], [-6.55, 8.0, 30.45]], "largest_force_eV_per_A": 0.026}, "notes_on_the_results": {"warnings": ["Cs₂TeCl₆'s bare levels, and so the dipole, are those of its partly filled plane, and may be far from a real surface's. So may the line-up, where the crystals hardly bond."]}, "run_times": ["structure search with the learned potential PET-MAD and D3 (202 atoms): 269 s on 16 vCPUs (AMD EPYC).", "r²SCAN+rVV10 potentials and edges of a bulk crystal in our DFT code (9 atoms): 7 s on 16 vCPUs (AMD EPYC).", "HSE06 band edges of a bulk crystal in our DFT code (9 atoms): 10 s on 16 vCPUs (AMD EPYC).", "r²SCAN+rVV10 relaxation of a slab in our DFT code, 3 runs (72 to 202 atoms): 80 to 745 s each on 16 vCPUs (Intel Xeon).", "r²SCAN+rVV10 single point of a slab in our DFT code (202 atoms): 393 s on 60 vCPUs (Intel Xeon).", "r²SCAN+rVV10 single point of a slab in our DFT code, 2 runs (72 to 130 atoms): 127 to 206 s each on 16 vCPUs (Intel Xeon)."]}